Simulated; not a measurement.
{"formula": "Ba3AcInS6", "space_group": "R-3c", "property": "Bader charges", "method": {"name": "r²SCAN+rVV10, with Bader's analysis of the density", "program": "our DFT code", "known_error": "In our tests on over 100 crystals, our DFT code's and VASP's mean charges of an element differed by 0.01 e in the median, and by about 0.3 e at most, in perchlorates, where our DFT code's match a calculation with all the electrons."}, "notes": ["A Bader charge is not an oxidation state: in a salt it's usually smaller, and in an alloy it also counts how the atoms share the space.", "Our own script averages the atoms' charges, and gives any maximum of the density on a bond between two like atoms of a non-metal or metalloid to those atoms.", "The values leave out spin–orbit coupling.", "The remaining notes are on the crystal's structure and ground state.", "The gap in r²SCAN+rVV10 is typically 20 to 30% too narrow, by our tests."], "structure": {"cell": {"a": 12.151, "c": 14.422}, "sites": [["Ba", "18e", 0.3781, 0, 0.25], ["In", "6b", 0, 0, 0], ["Ac", "6a", 0, 0, 0.25], ["S", "36f", 0.0284, 0.1894, 0.3912]], "relaxed_in": "r²SCAN+rVV10", "starting_structure": "a guess, made by putting other elements into another crystal's structure, and relaxing or resizing it with learned potentials"}, "values": {"mean_charges_e": {"Ba": 1.49, "In": 1.37, "Ac": 2.02, "S": -1.31}, "mean_basin_volumes_Å3": {"Ba": 26.6, "In": 14.9, "Ac": 25.7, "S": 31.1}}, "ground_state": {"method": "r²SCAN+rVV10", "program": "our DFT code", "energy_above_hull_meV_per_atom": 0, "magnetic_order": "none"}, "run_times": {"this_property": ["Our DFT code, r²SCAN+rVV10 single point with Bader charges (22 atoms, 80 k-points): 16 s on 16 vCPUs (Intel Xeon)."]}}